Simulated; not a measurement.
{"material": "R3m InSe(0001) on C2/c NdNbO₄(010)", "family": "junctions of semiconductors and insulators", "design": {"substrate": "NdNbO4", "film": "InSe R3m", "fit": 1}, "method": "One abrupt interface between two stoichiometric slabs in vacuum, at 0 K, with the film strained to the substrate. Indices are on the axes of each space group's standard setting. Each crystal was relaxed beforehand in r²SCAN+rVV10 in VASP. The learned potential PET-MAD ranked its faces and endings, and with D3 chose the arrangement, and but for magnetic metals and some other magnets set the film's thinning and inner displacements and each slab's far face, which DFT holds as they are. r²SCAN+rVV10 in our DFT code (PAW, 480 eV, dipole correction) relaxed up to 6 Å on each side of the interface, and the same atoms of each slab alone, for up to three pairs of endings. The values are those of the pair with the highest work of separation less the cost of its two cuts, which is the potential's less what the bare slabs gain in DFT. Band edges are those of the unstrained bulk crystals in HSE06, plus any spin–orbit shift from r²SCAN in VASP, lined up by the atoms' potentials in each slab's middle, and followed to the interface along any field there.", "check_against_measurements": {"summary": "The valence offsets were compared with published measurements on 103 pairs, whatever face was measured, and the conduction offsets on 40, many of them derived from measured gaps. They were 0.91 and 0.93 eV off (root mean square). Half of the valence offsets were within 0.38 eV, but 19 missed by over 1 eV, and the worst by 3.9 eV. Sorted afterwards, those with a face that is said to be made neutral by a partly filled plane, or with a warning of a field, did no better than predicting no change, and those with a gap of over 6 eV were about 1.2 eV off. The work and the dipole are unchecked. About a fifth of the library was added after this comparison: most of its magnets, ordered alloys and semimetals, every crystal of over 24 atoms, and those with Pr, Nd or a noble gas.", "properties": {"valence offset": {"bar": "missed, with a mean error in a change of 0.92 eV, against a bar of 0.35 and 1.76 for predicting no change", "least_change_taken_as_resolved": "0.95 eV"}, "conduction offset": {"bar": "missed, with a mean error in a change of 0.70 eV, against a bar of 0.35 and 1.42 for predicting no change", "least_change_taken_as_resolved": "0.95 eV"}}}, "known_limit": "Our DFT code often warns that a k-mesh, which is shifted off Γ, lacks the crystal's symmetry. For 107 bulk crystals with that warning, the HSE06 gaps were within 0.1 eV of VASP's. Its effect on the slabs is untested.", "warnings": ["The 4f electrons of Nd are held in the core, as for a trivalent atom, by pslibrary's PAW files with an added f projector that was set by agreement with VASP.", "In real NdNbO₄, 4f levels can lie inside this gap, which may then be narrower by half an eV or more, and neither code has them.", "Nothing tests how far the two crystals would react in time, or whether this interface could be grown. Other faces, endings or oxygen contents can give very different values."], "substrate": {"formula": "NdNbO4", "space_group": "C2/c", "lattice_lengths_A": [7.228, 11.286, 5.157], "face": "(010)", "cells_in_the_ending": 1, "outer_planes_before_relaxing": "O₂, NdNb at 1.0 Å, O₂ at 2.0 Å, O₂ at 2.7 Å", "on_the_relaxed_bare_face": "each element's outermost atom lies at a depth of 0.0 Å for O, 0.9 Å for Nd and 1.1 Å for Nb", "hse06_gap_eV": 5.18, "r2scan_rvv10_gap_without_spin_orbit_coupling_eV": 4.12, "spin_orbit_coupling_included": true, "bare_ionisation_energy_eV": 8.05, "bare_electron_affinity_eV": 2.87}, "film": {"formula": "InSe", "space_group": "R3m", "lattice_lengths_A": [4.022, 4.022, 25.297], "face": "(0001)", "cells_in_the_ending": 1, "outer_planes_before_relaxing": "Se, In at 1.3 Å", "on_the_relaxed_bare_face": "each element's outermost atom lies at a depth of 0.0 Å for Se and 1.3 Å for In", "note": "The lattice lengths are the unstrained crystal's, and the bare levels the strained film's.", "hse06_gap_eV": 1.12, "r2scan_rvv10_gap_without_spin_orbit_coupling_eV": 0.8, "spin_orbit_coupling_included": true, "bare_ionisation_energy_eV": 5.68, "bare_electron_affinity_eV": 4.56}, "fit": "4 cells of InSe(0001) on 2 of NdNbO₄(010), with [10-10] along [100], in 56.2 Å² and 144 atoms; the film is strained by +4.8% and −4.3% in the plane and −0.1% along its normal", "values": {"valence_offset_eV": 2.17, "conduction_offset_eV": -1.89, "work_of_separation_J_per_m2": 0.35, "shortest_distance_across_A": 3.0, "interface_dipole_eV": -0.2, "alignment": "straddling (type I), with the lower conduction edge in InSe and the higher valence edge in InSe"}, "standard_errors": {}, "definitions": {"valence_offset_eV": "The film's valence edge less the substrate's.", "conduction_offset_eV": "The film's conduction edge less the substrate's.", "work_of_separation_J_per_m2": "The energy to part the interface into two relaxed slabs, with the film still strained.", "shortest_distance_across_A": "The shortest distance between an atom of the substrate and one of the film.", "interface_dipole_eV": "How far joining raises the film's levels against the substrate's, from where a common vacuum level puts them."}, "search": ["the learned potential PET-MAD, with D3's dispersion, relaxed 32 placings, and has a work of separation of 0.37 J/m² for this one", "NdNbO₄ ends, before relaxing and in one cell of its face, in O₂, NdNb at 1.0 Å, O₂ at 2.0 Å, O₂ at 2.7 Å", "InSe ends, before relaxing and in one cell of its face, in Se, In at 1.3 Å", "the potential has no spin, and was given La in place of Nd"], "other_endings": [], "bonding": "shortest distance across 3.00 Å (Se–O, the film's atom first); contacts within 1.17 times their covalent radii and 0.7 Å of both atoms' shortest: Se–Nd 1.8 per nm² at 3.40 Å", "structure": {"cell_A": [[-4.75, 5.447, 0.0], [-5.563, -5.447, 0.0], [0.0, 0.0, 60.48]], "symbols": "O O Nd Nb O O O O Nb Nd O O O O Nd Nb O O O O Nb Nd O O O O Nd Nb O O O O Nb Nd O O O O Nd Nb O O O O Nb Nd O O O O Nd Nb O O O O Nb Nd O O O O Nd Nb O O O O Nb Nd O O O O Nd Nb O O O O Nb Nd O O O O Nd Nb O O O O Nb Nd O O Se In In Se Se In In Se Se In In Se Se In In Se Se In In Se Se In In Se Se In In Se Se In In Se Se In In Se Se In In Se Se In In Se Se In In Se", "substrate_atoms": 96, "positions_from_the_learned_potential_A": [[-5.49, -1.05, 6.98], [-2.25, 1.07, 6.98], [-3.67, 2.73, 7.86], [-1.29, 0.01, 8.12], [-7.68, -1.25, 8.92], [-5.61, -4.19, 8.92], [-2.7, 1.32, 9.71], [-4.62, 4.13, 9.71], [-3.87, 0.0, 10.49], [-6.65, -2.72, 10.82], [-5.04, 0.82, 11.67], [-7.86, -0.81, 11.67], [-2.48, 1.9, 12.74], [-4.85, 3.55, 12.74], [-1.29, 0.0, 13.62], [-3.66, 2.72, 13.89], [-4.8, 1.42, 14.71], [-8.09, -1.42, 14.71], [-5.51, -1.42, 15.44], [-2.23, 1.42, 15.44], [-6.65, -2.72, 16.26], [-3.87, 0.0, 16.54], [-7.83, -1.9, 17.42], [-5.46, -3.55, 17.42], [-5.26, -0.83, 18.38], [-2.47, 0.83, 18.38], [-3.66, 2.72, 19.26], [-1.29, 0.0, 19.54], [-7.59, -1.31, 20.35], [-5.71, -4.14, 20.35], [-2.73, 1.31, 21.09], [-4.6, 4.14, 21.09], [-3.87, 0.0, 21.9], [-6.65, -2.72, 22.18], [-5.05, 0.83, 23.06], [-7.84, -0.83, 23.06], [-2.5, 1.9, 24.11], [-4.83, 3.54, 24.11], [-1.28, -0.01, 24.98], [-3.66, 2.72, 25.3], [-4.84, 1.42, 26.08], [-8.05, -1.43, 26.08], [-5.39, -1.46, 26.84], [-2.34, 1.45, 26.85], [-6.65, -2.72, 27.61], [-9.03, 0.0, 27.99], [-7.57, -1.66, 28.77], [-5.71, -3.77, 28.77], [-5.08, 4.4, 6.98], [-7.4, 1.07, 6.98], [-4.07, -2.72, 7.86], [-6.45, 0.01, 8.12], [-2.52, -1.25, 8.92], [-5.21, 1.26, 8.92], [-7.86, 1.32, 9.71], [-5.03, -1.32, 9.71], [-9.02, 0.0, 10.49], [-6.24, 2.73, 10.82], [-5.44, -4.63, 11.67], [-2.7, -0.81, 11.67], [-7.64, 1.9, 12.74], [-5.26, -1.9, 12.74], [-6.45, 0.0, 13.62], [-4.07, -2.72, 13.89], [-5.21, -4.03, 14.71], [-2.93, -1.42, 14.71], [-5.1, 4.03, 15.44], [-7.38, 1.42, 15.44], [-6.24, 2.72, 16.26], [-9.02, 0.0, 16.54], [-2.68, -1.9, 17.42], [-5.06, 1.9, 17.42], [-4.85, 4.62, 18.38], [-7.63, 0.83, 18.38], [-4.07, -2.72, 19.26], [-6.45, 0.0, 19.54], [-2.43, -1.31, 20.35], [-5.31, 1.31, 20.35], [-7.88, 1.31, 21.09], [-5.01, -1.31, 21.09], [-9.02, 0.0, 21.9], [-6.24, 2.72, 22.18], [-5.46, -4.62, 23.06], [-2.68, -0.83, 23.06], [-7.66, 1.9, 24.11], [-5.23, -1.9, 24.1], [-6.45, 0.0, 24.98], [-4.07, -2.72, 25.29], [-5.24, -4.03, 26.07], [-2.88, -1.43, 26.08], [-5.0, 3.99, 26.87], [-7.48, 1.44, 26.86], [-6.24, 2.72, 27.64], [-3.87, -0.01, 27.98], [-2.47, -1.71, 28.79], [-5.28, 1.69, 28.79], [-4.59, -2.3, 53.5], [-2.33, -1.86, 52.23], [-2.33, -1.85, 49.44], [-8.36, -0.94, 48.18], [-2.38, -1.85, 45.07], [-7.66, 1.32, 43.81], [-7.68, 1.33, 41.02], [-2.41, -1.84, 39.76], [-7.73, 1.33, 36.65], [-5.47, 1.78, 35.38], [-1.65, 0.38, 32.63], [-7.73, 1.29, 31.3], [-1.8, 0.42, 53.5], [-5.11, -4.58, 52.23], [-5.11, -4.58, 49.44], [-5.58, 1.79, 48.18], [-5.16, -4.57, 45.07], [-4.87, 4.05, 43.81], [-4.9, 4.05, 41.02], [-5.19, -4.57, 39.76], [-4.95, 4.05, 36.65], [-8.26, -0.94, 35.41], [-4.46, -2.37, 32.63], [-4.9, 4.07, 31.29], [-8.35, -0.94, 53.5], [-6.09, -0.5, 52.23], [-6.1, -0.49, 49.44], [-1.81, 0.43, 48.18], [-6.15, -0.48, 45.07], [-6.67, -2.76, 43.81], [-6.69, -2.76, 41.02], [-6.18, -0.48, 39.76], [-6.75, -2.75, 36.65], [-4.47, -2.31, 35.41], [-5.46, 1.79, 32.54], [-6.74, -2.78, 31.46], [-5.57, 1.78, 53.5], [-3.31, 2.23, 52.23], [-3.31, 2.23, 49.44], [-4.59, -2.3, 48.18], [-3.37, 2.24, 45.07], [-3.89, -0.04, 43.81], [-3.91, -0.04, 41.02], [-3.39, 2.24, 39.76], [-3.97, -0.03, 36.65], [-1.7, 0.41, 35.41], [-8.24, -0.96, 32.64], [-3.94, -0.07, 31.38]], "relaxed_positions_A": [[-5.49, -1.05, 6.98], [-2.25, 1.07, 6.98], [-3.67, 2.73, 7.86], [-1.29, 0.01, 8.12], [-7.68, -1.25, 8.92], [-5.61, -4.19, 8.92], [-2.7, 1.32, 9.71], [-4.62, 4.13, 9.71], [-3.87, 0.0, 10.49], [-6.65, -2.72, 10.82], [-5.04, 0.82, 11.67], [-7.86, -0.81, 11.67], [-2.48, 1.9, 12.74], [-4.85, 3.55, 12.74], [-1.29, 0.0, 13.62], [-3.66, 2.72, 13.89], [-4.8, 1.42, 14.71], [-8.09, -1.42, 14.71], [-5.51, -1.42, 15.44], [-2.23, 1.42, 15.44], [-6.65, -2.72, 16.26], [-3.87, 0.0, 16.54], [-7.83, -1.9, 17.42], [-5.46, -3.55, 17.42], [-5.26, -0.83, 18.38], [-2.47, 0.83, 18.38], [-3.66, 2.72, 19.26], [-1.29, 0.0, 19.54], [-7.59, -1.31, 20.35], [-5.71, -4.14, 20.35], [-2.73, 1.31, 21.09], [-4.6, 4.14, 21.09], [-3.87, 0.0, 21.9], [-6.65, -2.72, 22.18], [-5.05, 0.83, 23.06], [-7.84, -0.83, 23.06], [-2.48, 1.89, 24.05], [-4.85, 3.55, 24.05], [-1.29, -0.0, 24.91], [-3.67, 2.72, 25.2], [-4.85, 1.42, 25.99], [-8.05, -1.42, 25.98], [-5.4, -1.43, 26.78], [-2.33, 1.44, 26.78], [-6.65, -2.72, 27.54], [-9.03, 0.0, 27.81], [-7.61, -1.65, 28.67], [-5.69, -3.78, 28.67], [-5.08, 4.4, 6.98], [-7.4, 1.07, 6.98], [-4.07, -2.72, 7.86], [-6.45, 0.01, 8.12], [-2.52, -1.25, 8.92], [-5.21, 1.26, 8.92], [-7.86, 1.32, 9.71], [-5.03, -1.32, 9.71], [-9.02, 0.0, 10.49], [-6.24, 2.73, 10.82], [-5.44, -4.63, 11.67], [-2.7, -0.81, 11.67], [-7.64, 1.9, 12.74], [-5.26, -1.9, 12.74], [-6.45, 0.0, 13.62], [-4.07, -2.72, 13.89], [-5.21, -4.03, 14.71], [-2.93, -1.42, 14.71], [-5.1, 4.03, 15.44], [-7.38, 1.42, 15.44], [-6.24, 2.72, 16.26], [-9.02, 0.0, 16.54], [-2.68, -1.9, 17.42], [-5.06, 1.9, 17.42], [-4.85, 4.62, 18.38], [-7.63, 0.83, 18.38], [-4.07, -2.72, 19.26], [-6.45, 0.0, 19.54], [-2.43, -1.31, 20.35], [-5.31, 1.31, 20.35], [-7.88, 1.31, 21.09], [-5.01, -1.31, 21.09], [-9.02, 0.0, 21.9], [-6.24, 2.72, 22.18], [-5.46, -4.62, 23.06], [-2.68, -0.83, 23.06], [-7.64, 1.89, 24.05], [-5.25, -1.89, 24.04], [-6.45, 0.0, 24.91], [-4.07, -2.72, 25.2], [-5.25, -4.03, 25.98], [-2.89, -1.42, 25.98], [-5.0, 4.01, 26.79], [-7.48, 1.43, 26.78], [-6.24, 2.72, 27.57], [-3.87, -0.0, 27.81], [-2.47, -1.68, 28.69], [-5.26, 1.68, 28.7], [-4.58, -2.32, 53.35], [-2.32, -1.87, 52.08], [-2.32, -1.87, 49.29], [-8.35, -0.95, 48.04], [-2.38, -1.86, 44.92], [-7.65, 1.31, 43.66], [-7.67, 1.31, 40.87], [-2.4, -1.86, 39.61], [-7.72, 1.32, 36.5], [-5.47, 1.77, 35.21], [-1.67, 0.37, 32.48], [-7.74, 1.29, 31.15], [-1.8, 0.41, 53.35], [-5.1, -4.6, 52.08], [-5.1, -4.59, 49.29], [-5.57, 1.77, 48.04], [-5.16, -4.58, 44.92], [-4.87, 4.03, 43.66], [-4.89, 4.03, 40.87], [-5.18, -4.58, 39.61], [-4.94, 4.04, 36.5], [-8.25, -0.95, 35.26], [-4.46, -2.37, 32.47], [-4.91, 4.08, 31.15], [-8.35, -0.96, 53.35], [-6.09, -0.51, 52.08], [-6.09, -0.5, 49.29], [-1.8, 0.41, 48.04], [-6.14, -0.5, 44.92], [-6.67, -2.78, 43.66], [-6.69, -2.77, 40.87], [-6.17, -0.5, 39.61], [-6.74, -2.77, 36.5], [-4.47, -2.32, 35.25], [-5.47, 1.78, 32.37], [-6.76, -2.77, 31.32], [-5.56, 1.77, 53.35], [-3.31, 2.21, 52.08], [-3.31, 2.22, 49.29], [-4.59, -2.31, 48.04], [-3.36, 2.22, 44.92], [-3.88, -0.05, 43.66], [-3.91, -0.05, 40.87], [-3.39, 2.23, 39.61], [-3.96, -0.05, 36.5], [-1.7, 0.39, 35.26], [-8.25, -0.95, 32.5], [-3.94, -0.07, 31.21]], "largest_force_eV_per_A": 0.038}, "run_times": ["structure search with the learned potential PET-MAD and D3 (144 atoms): 207 s on 16 vCPUs (AMD EPYC).", "r²SCAN+rVV10 potentials and edges of a bulk crystal in our DFT code, 2 runs (4 to 12 atoms): 8 to 11 s each on 16 vCPUs (Intel Xeon).", "HSE06 band edges of a bulk crystal in our DFT code (12 atoms): 70 s on 16 vCPUs (AMD EPYC).", "HSE06 band edges of a bulk crystal in our DFT code (4 atoms): 13 s on 16 vCPUs (AMD EPYC).", "r²SCAN+rVV10 relaxation of a slab in our DFT code, 3 runs (48 to 144 atoms): 25 to 625 s each on 16 vCPUs (Intel Xeon).", "r²SCAN+rVV10 single point of a slab in our DFT code, 3 runs (48 to 144 atoms): 89 to 385 s each on 16 vCPUs (AMD EPYC, Intel Xeon)."]}